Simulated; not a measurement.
{"material": "amorphous Si₇₈Sc₂₂ oxynitride with 9% N", "family": "silicate, aluminate and oxynitride glasses", "design": {"Al": 0, "Mg": 0, "Sr": 0, "La": 0, "Y": 0, "Sc": 22, "Ta": 0, "Ti": 0, "nitrogen": 9}, "nominal_atomic_percent": {"Si": 27.77, "Sc": 7.83, "O": 58.6, "N": 5.8}, "method": "One small cell of this glass, which a learned potential quenched from the melt. r²SCAN in the DFT code relaxed the atoms without spin, in a cell whose volume the potential had set, and HSE06 was run on the result. A gap lies between a cell's highest filled and lowest empty levels at Γ, so tail and defect states count. The formation energy is from the elements' crystals and O₂ and N₂ molecules, with no correction. The quench is many orders of magnitude faster than any real melt's, and the glass has no hydrogen or pores, so a deposited film may be denser or lighter. This composition may crystallise, unmix or lose nitrogen when it is really melted.", "check_against_measurements": "None of these values has been checked against measurements.", "atoms_in_the_cell": {"N": 5, "O": 46, "Sc": 5, "Si": 23}, "shows_crystalline_order": false, "formation_energy_ev_per_atom": -2.796, "r2scan_gap_ev": 3.615, "hse06_gap_ev": 4.792, "relaxation": {"converged": true, "steps": 8, "energy_change_ev": -0.159, "largest_force_left_ev_per_angstrom": 0.066}, "structure_from_the_learned_potential": {"cubic_cell_side_angstrom": 10.331, "positions_angstrom": {"N": [[9.697, 10.263, 7.347], [9.075, 5.314, 6.871], [9.86, 2.653, 7.873], [0.583, 7.476, 7.048], [9.5, 10.113, 2.277]], "O": [[8.207, 7.799, 7.349], [3.556, 7.312, 6.845], [5.109, 6.572, 8.841], [1.499, 5.361, 5.727], [10.073, 1.126, 4.67], [7.238, 6.685, 0.289], [4.666, 4.653, 0.899], [10.319, 0.823, 9.999], [5.703, 2.45, 10.245], [7.838, 1.207, 8.905], [2.196, 2.281, 8.81], [1.018, 8.967, 0.561], [1.876, 6.579, 9.967], [5.727, 9.489, 9.805], [8.984, 2.519, 2.958], [2.125, 9.231, 5.758], [4.033, 0.116, 6.81], [5.548, 2.223, 4.695], [4.818, 9.948, 2.006], [7.494, 3.83, 8.62], [1.378, 3.976, 0.354], [9.293, 7.356, 1.887], [3.945, 4.862, 6.845], [3.58, 8.325, 0.342], [4.394, 9.065, 4.436], [8.266, 2.771, 0.491], [8.471, 4.928, 1.949], [8.19, 6.847, 4.798], [5.08, 7.368, 2.393], [7.562, 0.781, 5.766], [4.112, 2.446, 2.295], [6.511, 3.292, 2.309], [1.997, 3.045, 6.481], [3.546, 0.652, 10.263], [9.704, 5.766, 10.109], [9.32, 9.09, 5.318], [7.639, 3.259, 6.094], [6.222, 6.219, 6.566], [1.078, 1.677, 2.31], [6.834, 9.074, 3.434], [8.82, 9.067, 10.004], [3.212, 1.07, 4.436], [3.394, 3.759, 4.449], [2.218, 8.861, 8.523], [5.692, 2.059, 7.378], [1.018, 4.828, 8.223]], "Sc": [[5.079, 6.514, 0.595], [4.117, 1.318, 8.318], [7.219, 8.274, 9.301], [8.611, 8.375, 3.424], [1.895, 2.022, 0.595]], "Si": [[5.22, 3.232, 1.346], [4.465, 9.746, 0.459], [8.535, 3.751, 7.356], [0.391, 5.792, 6.846], [9.451, 1.082, 8.599], [2.092, 8.193, 10.003], [8.087, 3.379, 1.976], [2.207, 8.208, 7.017], [9.611, 8.599, 6.901], [10.016, 1.234, 2.999], [2.78, 4.322, 5.828], [8.661, 6.209, 0.99], [3.495, 10.063, 5.338], [5.302, 8.797, 3.101], [1.185, 3.085, 7.869], [0.904, 5.282, 9.927], [9.904, 9.766, 0.672], [7.815, 6.459, 6.272], [4.737, 6.247, 7.308], [7.227, 2.557, 9.599], [6.527, 2.056, 5.994], [4.086, 2.344, 3.964], [9.136, 0.383, 5.723]]}}, "structure_relaxed_by_dft": {"cubic_cell_side_angstrom": 10.331, "positions_angstrom": {"N": [[9.687, 10.266, 7.353], [9.052, 5.315, 6.874], [9.856, 2.642, 7.882], [0.569, 7.475, 7.02], [9.503, 10.181, 2.273]], "O": [[8.188, 7.81, 7.343], [3.537, 7.288, 6.794], [5.0, 6.521, 8.852], [1.497, 5.385, 5.706], [10.099, 1.138, 4.678], [7.231, 6.73, 0.218], [4.69, 4.628, 0.947], [0.009, 0.822, 10.017], [5.775, 2.44, 0.005], [7.857, 1.217, 8.939], [2.203, 2.254, 8.776], [0.983, 8.926, 0.524], [1.879, 6.545, 9.956], [5.669, 9.463, 9.801], [9.079, 2.608, 2.988], [2.116, 9.221, 5.733], [4.05, 0.054, 6.781], [5.546, 2.198, 4.745], [4.801, 9.947, 2.011], [7.499, 3.824, 8.66], [1.284, 3.952, 0.304], [9.247, 7.438, 1.836], [3.935, 4.833, 6.818], [3.543, 8.316, 0.374], [4.403, 9.015, 4.425], [8.33, 2.796, 0.526], [8.481, 5.0, 1.921], [8.181, 6.851, 4.804], [5.153, 7.368, 2.349], [7.579, 0.786, 5.775], [4.202, 2.427, 2.345], [6.588, 3.332, 2.369], [1.957, 3.051, 6.451], [3.51, 0.64, 10.251], [9.692, 5.818, 10.07], [9.325, 9.105, 5.318], [7.626, 3.261, 6.132], [6.204, 6.227, 6.586], [1.126, 1.693, 2.302], [6.842, 9.106, 3.432], [8.798, 9.115, 10.002], [3.223, 1.049, 4.44], [3.394, 3.744, 4.447], [2.223, 8.807, 8.501], [5.686, 2.028, 7.405], [1.007, 4.826, 8.187]], "Sc": [[5.073, 6.489, 0.597], [4.116, 1.237, 8.281], [7.205, 8.332, 9.3], [8.595, 8.385, 3.431], [1.844, 2.003, 0.561]], "Si": [[5.292, 3.236, 1.418], [4.422, 9.742, 0.472], [8.522, 3.752, 7.389], [0.37, 5.792, 6.824], [9.46, 1.071, 8.625], [2.086, 8.163, 9.994], [8.158, 3.436, 2.001], [2.207, 8.194, 6.986], [9.595, 8.6, 6.888], [10.051, 1.276, 3.005], [2.758, 4.315, 5.808], [8.651, 6.273, 0.949], [3.502, 10.022, 5.305], [5.323, 8.795, 3.081], [1.181, 3.077, 7.859], [0.869, 5.282, 9.902], [9.897, 9.75, 0.701], [7.788, 6.473, 6.269], [4.7, 6.222, 7.313], [7.271, 2.561, 9.666], [6.533, 2.044, 6.029], [4.105, 2.332, 3.991], [9.149, 0.39, 5.72]]}}, "run_times": ["a learned potential's quench at 7 K/ps in LAMMPS, 4 melts to a run, 4 runs (399 to 401 atoms): 4,049 to 4,135 s each on 4 vCPUs (AMD EPYC).", "a learned potential's quench of 6 small cells in LAMMPS (79 atoms): 189 s on 4 vCPUs (AMD EPYC).", "r²SCAN relaxation, 6 runs (79 to 81 atoms): 19 to 104 s each on 16 vCPUs (AMD EPYC, Intel Xeon).", "r²SCAN single point, 6 runs (79 to 81 atoms): 6 to 16 s each on 16 vCPUs (AMD EPYC, Intel Xeon).", "HSE06 single point, 6 runs (79 to 81 atoms): 16 to 50 s each on 16 vCPUs (AMD EPYC, Intel Xeon)."]}